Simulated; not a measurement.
{"series": "Adsorption of the fluorocarbons on bare monoclinic ZrO₂(-111)", "what_changes": "the carbon frame", "about": "These values are gathered from the members' own records, and the series may have further members that aren't given here. A pair of members is compared in the methods that have both. The methods disagree on it if two put it in opposite orders, each by more than any stated margin, and it's otherwise too close to tell if one is within that margin. Signs are counted likewise. A percentage is null where the mean size is within the margin. Agreement between methods doesn't show that they're right.", "quantities": [{"quantity": "adsorption energy, in eV", "methods_and_checks": ["Plane-wave PAW DFT, with one adsorbate in a periodic slab's cell. A learned potential proposed the poses, r²SCAN+rVV10 relaxed the best, and the other functionals took its lowest structure, which they relaxed again on metals and left as it was elsewhere, so another form may be lower in them. Each value is for the lowest structure found in which the adsorbate stays whole, counted from the clean slab and the free adsorbate, and is negative for binding. A member that reacted in every start, or in effect in its lowest structure, is missing. Reactions weren't searched for and no barrier was calculated, so a member with no remark on a lower product may be only metastable too. Members can also differ in their cell, as each one's coverage shows, and unlike surfaces in their slab's thickness and in how fully they're ended."], "members": [{"member": "CF4", "note": "0.8 per nm²; F bonded to the surface's Zr at 2.67 Å; its class is unchecked against measurements", "r²SCAN+rVV10": -0.42, "rev-vdW-DF2": -0.26, "RPBE-D3": -0.13, "HSE06-D3": -0.29, "ωB97M-V": -0.41}, {"member": "C4F6", "note": "0.8 per nm²; C bonded to the surface's O at 1.33 Å; the search also met a lower product of a reaction, at -4.17 eV in r²SCAN+rVV10; its class is unchecked against measurements", "r²SCAN+rVV10": -1.93, "rev-vdW-DF2": -1.46, "RPBE-D3": -0.88, "HSE06-D3": -1.71, "ωB97M-V": -2.04}, {"member": "C4F8", "note": "0.8 per nm²; F bonded to the surface's Zr at 2.64 Å; its class is unchecked against measurements", "r²SCAN+rVV10": -0.66, "rev-vdW-DF2": -0.42, "RPBE-D3": -0.24, "HSE06-D3": -0.52, "ωB97M-V": -0.66}], "agreement": {"margin": 0.05, "all methods": {"on_each_member's_sign": {"agree": 3, "disagree": 0}, "on_each_pair's_order": {"agree": 3, "disagree": 0}}, "rev-vdW-DF2 against r²SCAN+rVV10": {"on_each_member's_sign": {"agree": 3, "disagree": 0}, "on_each_pair's_order": {"agree": 3, "disagree": 0}, "mean_difference": 0.29, "mean_absolute_difference_as_percent_of_the_mean_size": 28.9, "mean_absolute_difference_in_changes_between_members_as_percent_of_their_mean_size": 20.5}, "RPBE-D3 against r²SCAN+rVV10": {"on_each_member's_sign": {"agree": 3, "disagree": 0}, "on_each_pair's_order": {"agree": 3, "disagree": 0}, "mean_difference": 0.587, "mean_absolute_difference_as_percent_of_the_mean_size": 58.5, "mean_absolute_difference_in_changes_between_members_as_percent_of_their_mean_size": 50.3}, "HSE06-D3 against r²SCAN+rVV10": {"on_each_member's_sign": {"agree": 3, "disagree": 0}, "on_each_pair's_order": {"agree": 3, "disagree": 0}, "mean_difference": 0.163, "mean_absolute_difference_as_percent_of_the_mean_size": 16.3, "mean_absolute_difference_in_changes_between_members_as_percent_of_their_mean_size": 6.0}, "ωB97M-V against r²SCAN+rVV10": {"on_each_member's_sign": {"agree": 3, "disagree": 0}, "on_each_pair's_order": {"agree": 3, "disagree": 0}, "mean_difference": -0.0333, "mean_absolute_difference_as_percent_of_the_mean_size": 4.0, "mean_absolute_difference_in_changes_between_members_as_percent_of_their_mean_size": 7.9}}}]}